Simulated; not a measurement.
{"material": "P-6c2 BaTiSi₃O₉(11-20) on Pnnm FeSe₂(001)", "family": "junctions of semiconductors and insulators", "design": {"substrate": "FeSe2", "film": "BaTiSi3O9", "fit": 1}, "method": "One abrupt interface between two stoichiometric slabs in vacuum, at 0 K, with the film strained to the substrate. Indices are on the axes of each space group's standard setting. Each crystal was relaxed beforehand in r²SCAN+rVV10 in VASP. The learned potential PET-MAD ranked its faces and endings, and with D3 chose the arrangement, and but for magnetic metals and some other magnets set the film's thinning and inner displacements and each slab's far face, which DFT holds as they are. r²SCAN+rVV10 in our DFT code (PAW, 480 eV, dipole correction) relaxed up to 6 Å on each side of the interface, and the same atoms of each slab alone, for up to three pairs of endings. The values are those of the pair with the highest work of separation less the cost of its two cuts, which is the potential's less what the bare slabs gain in DFT. Band edges are those of the unstrained bulk crystals in HSE06, plus any spin–orbit shift, lined up by the atoms' potentials in each slab's middle, and followed to the interface along any field there. The spin–orbit shifts of FeSe₂ and BaTiSi₃O₉ are from r²SCAN in VASP.", "check_against_measurements": {"summary": "The valence offsets were compared with published measurements on 103 pairs, whatever face was measured, and the conduction offsets on 40, many of them derived from measured gaps. They were 0.91 and 0.93 eV off (root mean square). Half of the valence offsets were within 0.38 eV, but 19 missed by over 1 eV, and the worst by 3.9 eV. Sorted afterwards, those with a face that is said to be made neutral by a partly filled plane, or with a warning of a field, did no better than predicting no change, and those with a gap of over 6 eV were about 1.2 eV off. The work and the dipole are unchecked. About a fifth of the library was added after this comparison: most of its magnets, ordered alloys and semimetals, every crystal of over 24 atoms, and those with Pr, Nd or a noble gas.", "properties": {"valence offset": {"bar": "missed, with a mean error in a change of 0.92 eV, against a bar of 0.35 and 1.76 for predicting no change", "least_change_taken_as_resolved": "0.95 eV"}, "conduction offset": {"bar": "missed, with a mean error in a change of 0.70 eV, against a bar of 0.35 and 1.42 for predicting no change", "least_change_taken_as_resolved": "0.95 eV"}}}, "warnings": ["Only those faces of BaTiSi₃O₉ that have small cells were tried, so it may have one of lower energy.", "Nothing tests how far the two crystals would react in time, or whether this interface could be grown. Other faces, endings or oxygen contents can give very different values."], "caution": "Some of these results are doubtful; see the notes after them.", "substrate": {"formula": "FeSe2", "space_group": "Pnnm", "lattice_lengths_A": [4.77, 5.745, 3.572], "face": "(001)", "cells_in_the_ending": 1, "outer_planes_before_relaxing": "FeSe₂, FeSe₂ at 1.8 Å", "on_the_relaxed_bare_face": "each element's outermost atom lies at a depth of 0.0 Å for Se and 0.3 Å for Fe", "hse06_gap_eV": 1.55, "r2scan_rvv10_gap_without_spin_orbit_coupling_eV": 0.79, "spin_orbit_coupling_included": true, "bare_ionisation_energy_eV": 5.61, "bare_electron_affinity_eV": 4.06}, "film": {"formula": "BaTiSi3O9", "space_group": "P-6c2", "lattice_lengths_A": [6.63, 6.63, 9.784], "face": "(11-20)", "cells_in_the_ending": 1, "outer_planes_before_relaxing": "O, SiO₃ at 0.6 Å, Si at 1.1 Å, O₄ at 1.5 Å (the cut goes through a plane of SiO₅, and leaves it partly filled, with O)", "on_the_relaxed_bare_face": "each element's outermost atom lies at a depth of 0.0 Å for O, 1.5 Å for Si, 3.2 Å for Ba and 3.3 Å for Ti", "note": "The lattice lengths are the unstrained crystal's, and the bare levels the strained film's.", "hse06_gap_eV": 5.07, "r2scan_rvv10_gap_without_spin_orbit_coupling_eV": 3.72, "spin_orbit_coupling_included": true, "bare_ionisation_energy_eV": 10.49, "bare_electron_affinity_eV": 5.42}, "fit": "1 cell of BaTiSi₃O₉(11-20) on 4 of FeSe₂(001), with [0001] along [100], in 109.6 Å² and 324 atoms; the film is strained by +0.1% and −2.5% in the plane and +1.2% along its normal", "values": {"valence_offset_eV": -3.17, "conduction_offset_eV": 0.34, "work_of_separation_J_per_m2": 0.53, "shortest_distance_across_A": 1.93, "interface_dipole_eV": 1.71, "alignment": "straddling (type I), with the lower conduction edge in FeSe₂ and the higher valence edge in FeSe₂"}, "standard_errors": {}, "definitions": {"valence_offset_eV": "The film's valence edge less the substrate's.", "conduction_offset_eV": "The film's conduction edge less the substrate's.", "work_of_separation_J_per_m2": "The energy to part the interface into two relaxed slabs, with the film still strained.", "shortest_distance_across_A": "The shortest distance between an atom of the substrate and one of the film.", "interface_dipole_eV": "How far joining raises the film's levels against the substrate's, from where a common vacuum level puts them."}, "search": ["the learned potential PET-MAD, with D3's dispersion, relaxed 32 placings, and has a work of separation of 0.58 J/m² for this one", "FeSe₂ ends, before relaxing and in one cell of its face, in FeSe₂, FeSe₂ at 1.8 Å", "BaTiSi₃O₉ ends, before relaxing and in one cell of its face, in O, SiO₃ at 0.6 Å, Si at 1.1 Å, O₄ at 1.5 Å (the cut goes through a plane of SiO₅, and leaves it partly filled, with O)"], "other_endings": [], "bonding": "shortest distance across 1.93 Å (O–Fe, the film's atom first); contacts within 1.17 times their covalent radii and 0.7 Å of both atoms' shortest: O–Fe 1.8 per nm² at 1.93–1.97 Å, Si–Se 0.9 per nm² at 2.38 Å, Ba–Se 1.8 per nm² at 3.43–3.51 Å", "structure": {"cell_A": [[9.541, 0.0, 0.0], [0.0, 11.49, 0.0], [0.0, 0.0, 60.48]], "symbols": "Fe Se Se Fe Se Se Fe Se Se Fe Se Se Fe Se Se Fe Se Se Fe Se Se Fe Se Se Fe Se Se Fe Se Se Fe Se Se Fe Se Se Fe Se Se Fe Se Se Fe Se Se Fe Se Se Fe Se Se Fe Se Se Fe Se Se Fe Se Se Fe Se Se Fe Se Se Fe Se Se Fe Se Se Fe Se Se Fe Se Se Fe Se Se Fe Se Se Fe Se Se Fe Se Se Fe Se Se Fe Se Se Fe Se Se Fe Se Se Fe Se Se Fe Se Se Fe Se Se Fe Se Se Fe Se Se Fe Se Se Fe Se Se Fe Se Se Fe Se Se Fe Se Se Fe Se Se Fe Se Se Fe Se Se Fe Se Se Fe Se Se Fe Se Se Fe Se Se Fe Se Se O O O Si O Si O O O O Si O Ba Ba Ti Ti O Si O O O O O Si O O O Si Si O O O Si O O O O O Si O Ba Ba Ti Ti O Si O O O O O Si O O O Si Si O O O Si O O O O O Si O Ba Ba Ti Ti O Si O O O O O Si O O O Si Si O O O Si O O O O O Si O Ba Ba Ti Ti O Si O O O O O Si O O O Si Si O O O Si O O O O O Si O Ba Ba Ti Ti O Si O O O O O Si O O O Si Si O O O Si O O O O O Si O Ba Ba Ti Ti O Si O O O O Si O Si O O O", "substrate_atoms": 156, "positions_from_the_learned_potential_A": [[0.0, 11.49, 8.16], [3.81, 3.68, 7.87], [0.96, 2.06, 7.87], [2.39, 2.87, 9.65], [1.39, 4.96, 9.72], [3.38, 0.78, 9.72], [0.0, 11.49, 11.47], [3.75, 3.62, 11.45], [1.02, 2.13, 11.45], [2.39, 2.87, 13.24], [1.37, 4.99, 13.24], [3.4, 0.75, 13.24], [0.0, 0.0, 15.03], [3.75, 3.62, 15.03], [1.02, 2.12, 15.03], [2.39, 2.87, 16.82], [1.37, 4.99, 16.82], [3.4, 0.75, 16.82], [0.0, 0.0, 18.6], [3.75, 3.62, 18.6], [1.02, 2.12, 18.6], [2.39, 2.87, 20.39], [1.37, 4.99, 20.39], [3.4, 0.75, 20.39], [0.0, 0.0, 22.17], [3.75, 3.62, 22.17], [1.02, 2.12, 22.17], [2.39, 2.87, 23.96], [1.37, 4.99, 23.96], [3.4, 0.75, 23.96], [9.54, 11.49, 25.73], [3.76, 3.63, 25.71], [1.01, 2.13, 25.73], [2.42, 2.87, 27.52], [1.37, 5.0, 27.55], [3.39, 0.77, 27.47], [0.03, 11.47, 29.07], [3.95, 3.62, 28.99], [0.97, 2.05, 29.25], [0.0, 5.74, 8.16], [3.81, 9.43, 7.87], [0.96, 7.8, 7.87], [2.39, 8.62, 9.65], [1.39, 10.71, 9.72], [3.38, 6.52, 9.72], [0.0, 5.74, 11.47], [3.75, 9.36, 11.45], [1.02, 7.87, 11.45], [2.39, 8.62, 13.24], [1.37, 10.74, 13.24], [3.4, 6.5, 13.24], [0.0, 5.74, 15.03], [3.75, 9.37, 15.03], [1.02, 7.87, 15.03], [2.39, 8.62, 16.82], [1.37, 10.74, 16.82], [3.4, 6.5, 16.82], [0.0, 5.74, 18.6], [3.75, 9.37, 18.6], [1.02, 7.87, 18.6], [2.39, 8.62, 20.39], [1.37, 10.74, 20.39], [3.4, 6.5, 20.39], [0.0, 5.74, 22.17], [3.75, 9.37, 22.17], [1.02, 7.87, 22.17], [2.39, 8.62, 23.96], [1.37, 10.74, 23.96], [3.4, 6.5, 23.96], [0.01, 5.75, 25.76], [3.75, 9.36, 25.74], [1.01, 7.87, 25.75], [2.35, 8.64, 27.53], [1.37, 10.73, 27.46], [3.4, 6.51, 27.52], [0.09, 5.73, 29.27], [3.72, 9.49, 29.26], [0.92, 7.93, 29.28], [4.77, 11.49, 8.16], [8.58, 3.68, 7.87], [5.73, 2.06, 7.87], [7.16, 2.87, 9.65], [6.16, 4.96, 9.72], [8.15, 0.78, 9.72], [4.77, 11.49, 11.47], [8.52, 3.62, 11.45], [5.79, 2.13, 11.45], [7.16, 2.87, 13.24], [6.14, 4.99, 13.24], [8.17, 0.75, 13.24], [4.77, 0.0, 15.03], [8.52, 3.62, 15.03], [5.79, 2.12, 15.03], [7.16, 2.87, 16.82], [6.14, 4.99, 16.82], [8.17, 0.75, 16.82], [4.77, 0.0, 18.6], [8.52, 3.62, 18.6], [5.79, 2.12, 18.6], [7.16, 2.87, 20.39], [6.14, 4.99, 20.39], [8.17, 0.75, 20.39], [4.77, 0.0, 22.17], [8.52, 3.62, 22.17], [5.79, 2.12, 22.17], [7.16, 2.87, 23.96], [6.14, 4.99, 23.96], [8.17, 0.75, 23.96], [4.78, 0.0, 25.74], [8.53, 3.63, 25.76], [5.8, 2.13, 25.76], [7.2, 2.87, 27.57], [6.21, 5.0, 27.51], [8.17, 0.76, 27.5], [4.76, 0.06, 29.09], [8.62, 3.61, 29.38], [5.82, 2.06, 29.36], [4.77, 5.74, 8.16], [8.58, 9.43, 7.87], [5.73, 7.8, 7.87], [7.16, 8.62, 9.65], [6.16, 10.71, 9.72], [8.15, 6.52, 9.72], [4.77, 5.74, 11.47], [8.52, 9.36, 11.45], [5.79, 7.87, 11.45], [7.16, 8.62, 13.24], [6.14, 10.74, 13.24], [8.17, 6.5, 13.24], [4.77, 5.74, 15.03], [8.52, 9.37, 15.03], [5.79, 7.87, 15.03], [7.16, 8.62, 16.82], [6.14, 10.74, 16.82], [8.17, 6.5, 16.82], [4.77, 5.74, 18.6], [8.52, 9.37, 18.6], [5.79, 7.87, 18.6], [7.16, 8.62, 20.39], [6.14, 10.74, 20.39], [8.17, 6.5, 20.39], [4.77, 5.74, 22.17], [8.52, 9.37, 22.17], [5.79, 7.87, 22.17], [7.16, 8.62, 23.96], [6.14, 10.74, 23.96], [8.17, 6.5, 23.96], [4.77, 5.75, 25.74], [8.51, 9.36, 25.77], [5.79, 7.87, 25.77], [7.1, 8.61, 27.59], [6.14, 10.72, 27.51], [8.18, 6.49, 27.57], [4.74, 5.74, 29.18], [8.54, 9.42, 29.35], [5.74, 7.82, 29.37], [7.59, 3.81, 52.61], [6.11, 0.25, 51.22], [8.83, 0.27, 51.2], [7.48, 4.38, 51.22], [7.49, 9.41, 51.06], [7.47, 11.06, 50.79], [6.21, 7.13, 50.39], [8.82, 7.16, 50.37], [8.75, 4.52, 50.24], [6.11, 4.49, 50.38], [7.5, 8.1, 50.14], [2.69, 0.82, 49.89], [5.1, 1.79, 49.68], [0.31, 1.81, 49.7], [5.28, 5.89, 49.39], [0.14, 5.9, 49.34], [7.45, 11.16, 49.07], [2.7, 8.17, 48.95], [1.47, 4.63, 48.91], [4.02, 4.56, 48.85], [4.03, 7.37, 48.82], [1.34, 7.44, 48.69], [7.49, 8.54, 48.55], [2.69, 11.32, 48.67], [2.75, 9.7, 49.18], [6.19, 5.94, 47.84], [8.8, 5.92, 47.77], [2.72, 4.37, 47.91], [7.45, 10.06, 47.9], [4.02, 0.04, 47.77], [1.36, 0.0, 47.79], [7.45, 3.59, 47.64], [7.47, 5.15, 47.27], [2.67, 2.87, 47.24], [6.14, 1.44, 47.06], [8.81, 1.46, 47.06], [8.74, 10.13, 46.91], [6.15, 10.1, 46.94], [7.47, 2.23, 46.68], [2.7, 5.4, 46.63], [5.16, 7.84, 46.01], [0.21, 7.86, 46.0], [5.08, 0.06, 46.23], [0.3, 0.07, 46.23], [7.44, 5.41, 45.68], [2.69, 2.24, 45.7], [1.37, 10.12, 45.42], [4.01, 10.12, 45.42], [4.01, 1.42, 45.31], [1.37, 1.42, 45.31], [7.46, 2.78, 45.14], [2.69, 5.14, 44.98], [2.69, 3.54, 44.67], [6.14, 0.12, 44.55], [8.78, 0.12, 44.56], [2.69, 10.04, 44.51], [7.46, 4.29, 44.49], [4.01, 5.87, 44.45], [1.37, 5.87, 44.45], [7.46, 9.28, 44.33], [7.46, 10.89, 44.02], [2.69, 8.53, 43.86], [6.14, 7.16, 43.69], [8.78, 7.16, 43.7], [8.78, 4.38, 43.59], [6.14, 4.38, 43.59], [7.46, 7.98, 43.33], [2.69, 11.1, 43.26], [5.08, 1.96, 42.82], [0.3, 1.96, 42.82], [5.08, 5.8, 42.83], [0.31, 5.8, 42.82], [7.46, 11.1, 42.38], [2.69, 7.98, 42.32], [1.37, 4.38, 42.06], [4.01, 4.38, 42.06], [4.01, 7.16, 41.95], [1.37, 7.16, 41.95], [7.46, 8.53, 41.79], [2.69, 10.89, 41.63], [2.69, 9.28, 41.32], [6.14, 5.87, 41.2], [8.78, 5.87, 41.2], [2.69, 4.29, 41.16], [7.46, 10.04, 41.14], [4.01, 0.12, 41.09], [1.37, 0.12, 41.1], [7.46, 3.54, 40.98], [7.46, 5.14, 40.67], [2.69, 2.78, 40.51], [6.14, 1.41, 40.34], [8.78, 1.42, 40.34], [8.78, 10.12, 40.23], [6.14, 10.12, 40.23], [7.46, 2.24, 39.97], [2.69, 5.35, 39.91], [5.08, 7.71, 39.47], [0.3, 7.71, 39.47], [5.08, 0.06, 39.47], [0.31, 0.06, 39.47], [7.46, 5.36, 39.03], [2.69, 2.24, 38.97], [1.37, 10.12, 38.71], [4.01, 10.12, 38.71], [4.01, 1.42, 38.6], [1.37, 1.42, 38.6], [7.46, 2.78, 38.43], [2.69, 5.14, 38.27], [2.69, 3.54, 37.96], [6.14, 0.12, 37.84], [8.78, 0.12, 37.84], [2.69, 10.04, 37.8], [7.46, 4.29, 37.78], [4.01, 5.87, 37.74], [1.37, 5.87, 37.74], [7.46, 9.28, 37.62], [7.46, 10.89, 37.31], [2.69, 8.53, 37.15], [6.14, 7.16, 36.98], [8.78, 7.16, 36.98], [8.78, 4.38, 36.88], [6.14, 4.38, 36.88], [7.46, 7.98, 36.61], [2.6, 11.17, 36.62], [4.97, 2.12, 36.26], [0.36, 2.08, 36.37], [5.08, 5.82, 36.1], [0.29, 5.8, 36.08], [7.53, 11.12, 35.65], [2.69, 7.98, 35.6], [1.31, 4.31, 35.28], [3.89, 4.49, 35.44], [4.06, 7.25, 35.23], [1.4, 7.12, 35.24], [7.45, 8.56, 35.06], [2.56, 10.91, 35.02], [2.58, 9.35, 34.68], [6.1, 5.6, 34.47], [8.73, 5.78, 34.53], [2.67, 4.33, 34.42], [7.54, 10.06, 34.39], [3.93, 0.15, 34.53], [1.27, 0.17, 34.42], [7.7, 3.71, 33.28], [7.46, 5.36, 33.63], [2.94, 2.8, 33.86], [6.04, 1.63, 33.53], [8.41, 1.18, 32.43], [8.86, 10.15, 33.47], [6.26, 10.31, 33.43], [7.35, 2.22, 32.92], [2.62, 5.38, 33.16], [5.08, 7.51, 32.78], [0.17, 7.53, 32.74], [4.89, 0.04, 33.01], [0.45, 0.07, 32.73], [7.41, 6.23, 32.3], [2.82, 2.28, 32.31], [1.35, 10.42, 31.54], [4.01, 10.2, 32.13], [4.02, 1.29, 31.89], [1.41, 1.52, 32.22], [2.57, 5.19, 31.51], [2.83, 3.57, 31.37], [2.71, 9.5, 31.42], [3.84, 5.95, 30.87], [1.12, 5.51, 30.93], [2.56, 8.07, 32.04]], "relaxed_positions_A": [[0.0, 11.49, 8.16], [3.81, 3.68, 7.87], [0.96, 2.06, 7.87], [2.39, 2.87, 9.65], [1.39, 4.96, 9.72], [3.38, 0.78, 9.72], [0.0, 11.49, 11.47], [3.75, 3.62, 11.45], [1.02, 2.13, 11.45], [2.39, 2.87, 13.24], [1.37, 4.99, 13.24], [3.4, 0.75, 13.24], [0.0, 0.0, 15.03], [3.75, 3.62, 15.03], [1.02, 2.12, 15.03], [2.39, 2.87, 16.82], [1.37, 4.99, 16.82], [3.4, 0.75, 16.82], [0.0, 0.0, 18.6], [3.75, 3.62, 18.6], [1.02, 2.12, 18.6], [2.39, 2.87, 20.39], [1.37, 4.99, 20.39], [3.4, 0.75, 20.39], [0.0, 0.0, 22.17], [3.75, 3.62, 22.17], [1.02, 2.12, 22.17], [2.39, 2.87, 23.96], [1.37, 4.99, 23.96], [3.4, 0.75, 23.96], [9.53, 11.48, 25.72], [3.76, 3.63, 25.72], [1.01, 2.13, 25.73], [2.42, 2.87, 27.49], [1.38, 5.0, 27.55], [3.39, 0.77, 27.45], [-0.0, 11.49, 29.04], [3.92, 3.55, 29.1], [1.0, 2.05, 29.29], [0.0, 5.74, 8.16], [3.81, 9.43, 7.87], [0.96, 7.8, 7.87], [2.39, 8.62, 9.65], [1.39, 10.71, 9.72], [3.38, 6.52, 9.72], [0.0, 5.74, 11.47], [3.75, 9.36, 11.45], [1.02, 7.87, 11.45], [2.39, 8.62, 13.24], [1.37, 10.74, 13.24], [3.4, 6.5, 13.24], [0.0, 5.74, 15.03], [3.75, 9.37, 15.03], [1.02, 7.87, 15.03], [2.39, 8.62, 16.82], [1.37, 10.74, 16.82], [3.4, 6.5, 16.82], [0.0, 5.74, 18.6], [3.75, 9.37, 18.6], [1.02, 7.87, 18.6], [2.39, 8.62, 20.39], [1.37, 10.74, 20.39], [3.4, 6.5, 20.39], [0.0, 5.74, 22.17], [3.75, 9.37, 22.17], [1.02, 7.87, 22.17], [2.39, 8.62, 23.96], [1.37, 10.74, 23.96], [3.4, 6.5, 23.96], [0.01, 5.75, 25.75], [3.75, 9.36, 25.75], [1.02, 7.86, 25.75], [2.35, 8.63, 27.54], [1.35, 10.73, 27.45], [3.41, 6.5, 27.52], [0.1, 5.74, 29.28], [3.71, 9.5, 29.28], [0.93, 7.95, 29.31], [4.77, 11.49, 8.16], [8.58, 3.68, 7.87], [5.73, 2.06, 7.87], [7.16, 2.87, 9.65], [6.16, 4.96, 9.72], [8.15, 0.78, 9.72], [4.77, 11.49, 11.47], [8.52, 3.62, 11.45], [5.79, 2.13, 11.45], [7.16, 2.87, 13.24], [6.14, 4.99, 13.24], [8.17, 0.75, 13.24], [4.77, 0.0, 15.03], [8.52, 3.62, 15.03], [5.79, 2.12, 15.03], [7.16, 2.87, 16.82], [6.14, 4.99, 16.82], [8.17, 0.75, 16.82], [4.77, 0.0, 18.6], [8.52, 3.62, 18.6], [5.79, 2.12, 18.6], [7.16, 2.87, 20.39], [6.14, 4.99, 20.39], [8.17, 0.75, 20.39], [4.77, 0.0, 22.17], [8.52, 3.62, 22.17], [5.79, 2.12, 22.17], [7.16, 2.87, 23.96], [6.14, 4.99, 23.96], [8.17, 0.75, 23.96], [4.77, -0.0, 25.73], [8.53, 3.63, 25.76], [5.8, 2.13, 25.76], [7.21, 2.87, 27.57], [6.18, 4.99, 27.53], [8.18, 0.77, 27.46], [4.76, 0.04, 29.06], [8.64, 3.61, 29.42], [5.84, 2.05, 29.34], [4.77, 5.74, 8.16], [8.58, 9.43, 7.87], [5.73, 7.8, 7.87], [7.16, 8.62, 9.65], [6.16, 10.71, 9.72], [8.15, 6.52, 9.72], [4.77, 5.74, 11.47], [8.52, 9.36, 11.45], [5.79, 7.87, 11.45], [7.16, 8.62, 13.24], [6.14, 10.74, 13.24], [8.17, 6.5, 13.24], [4.77, 5.74, 15.03], [8.52, 9.37, 15.03], [5.79, 7.87, 15.03], [7.16, 8.62, 16.82], [6.14, 10.74, 16.82], [8.17, 6.5, 16.82], [4.77, 5.74, 18.6], [8.52, 9.37, 18.6], [5.79, 7.87, 18.6], [7.16, 8.62, 20.39], [6.14, 10.74, 20.39], [8.17, 6.5, 20.39], [4.77, 5.74, 22.17], [8.52, 9.37, 22.17], [5.79, 7.87, 22.17], [7.16, 8.62, 23.96], [6.14, 10.74, 23.96], [8.17, 6.5, 23.96], [4.77, 5.75, 25.74], [8.51, 9.35, 25.76], [5.8, 7.86, 25.76], [7.12, 8.6, 27.59], [6.14, 10.72, 27.49], [8.19, 6.48, 27.58], [4.73, 5.72, 29.21], [8.52, 9.43, 29.37], [5.78, 7.76, 29.38], [7.56, 3.83, 52.63], [6.08, 0.27, 51.23], [8.79, 0.29, 51.21], [7.44, 4.41, 51.23], [7.45, 9.43, 51.07], [7.43, 11.08, 50.8], [6.17, 7.15, 50.4], [8.78, 7.19, 50.38], [8.71, 4.54, 50.25], [6.08, 4.52, 50.39], [7.46, 8.13, 50.15], [2.66, 0.85, 49.9], [5.06, 1.81, 49.7], [0.27, 1.83, 49.71], [5.24, 5.91, 49.41], [0.1, 5.92, 49.36], [7.42, 11.18, 49.08], [2.66, 8.2, 48.96], [1.43, 4.65, 48.92], [3.98, 4.58, 48.86], [3.99, 7.39, 48.83], [1.31, 7.46, 48.71], [7.45, 8.57, 48.56], [2.66, 11.34, 48.68], [2.71, 9.72, 49.19], [6.15, 5.97, 47.85], [8.77, 5.94, 47.78], [2.68, 4.39, 47.93], [7.42, 10.08, 47.91], [3.98, 0.06, 47.79], [1.32, 0.03, 47.8], [7.42, 3.61, 47.66], [7.44, 5.17, 47.28], [2.64, 2.89, 47.25], [6.11, 1.46, 47.07], [8.77, 1.48, 47.08], [8.7, 10.15, 46.93], [6.11, 10.12, 46.95], [7.43, 2.25, 46.7], [2.67, 5.42, 46.64], [5.13, 7.86, 46.02], [0.18, 7.88, 46.01], [5.04, 0.09, 46.24], [0.26, 0.09, 46.24], [7.41, 5.44, 45.69], [2.65, 2.27, 45.71], [1.34, 10.15, 45.43], [3.97, 10.14, 45.43], [3.98, 1.44, 45.32], [1.33, 1.44, 45.32], [7.42, 2.81, 45.15], [2.65, 5.17, 45.0], [2.65, 3.56, 44.69], [6.1, 0.14, 44.57], [8.75, 0.15, 44.57], [2.66, 10.06, 44.52], [7.43, 4.32, 44.5], [3.98, 5.89, 44.46], [1.33, 5.89, 44.46], [7.42, 9.31, 44.34], [7.42, 10.91, 44.03], [2.65, 8.55, 43.87], [6.1, 7.18, 43.71], [8.75, 7.18, 43.71], [8.74, 4.4, 43.6], [6.11, 4.4, 43.6], [7.43, 8.01, 43.34], [2.66, 11.12, 43.28], [5.04, 1.99, 42.84], [0.27, 1.99, 42.84], [5.04, 5.83, 42.84], [0.27, 5.83, 42.84], [7.43, 11.12, 42.4], [2.65, 8.01, 42.33], [1.34, 4.4, 42.07], [3.97, 4.4, 42.07], [3.98, 7.18, 41.97], [1.33, 7.18, 41.97], [7.42, 8.55, 41.8], [2.65, 10.91, 41.64], [2.65, 9.31, 41.33], [6.1, 5.89, 41.21], [8.75, 5.89, 41.21], [2.66, 4.31, 41.17], [7.43, 10.06, 41.15], [3.98, 0.15, 41.11], [1.33, 0.15, 41.11], [7.42, 3.56, 40.99], [7.42, 5.17, 40.68], [2.65, 2.8, 40.52], [6.1, 1.44, 40.35], [8.75, 1.44, 40.35], [8.74, 10.15, 40.24], [6.11, 10.15, 40.24], [7.43, 2.26, 39.98], [2.66, 5.38, 39.92], [5.04, 7.73, 39.48], [0.27, 7.73, 39.48], [5.04, 0.08, 39.48], [0.27, 0.08, 39.48], [7.43, 5.38, 39.04], [2.65, 2.26, 38.98], [1.34, 10.15, 38.72], [3.97, 10.14, 38.72], [3.98, 1.44, 38.61], [1.33, 1.44, 38.61], [7.42, 2.81, 38.44], [2.65, 5.17, 38.28], [2.65, 3.56, 37.97], [6.1, 0.14, 37.85], [8.75, 0.15, 37.86], [2.66, 10.06, 37.81], [7.43, 4.32, 37.79], [3.98, 5.89, 37.75], [1.33, 5.89, 37.75], [7.42, 9.31, 37.63], [7.42, 10.91, 37.32], [2.65, 8.55, 37.16], [6.1, 7.18, 37.0], [8.75, 7.18, 37.0], [8.74, 4.4, 36.89], [6.11, 4.4, 36.89], [7.42, 8.01, 36.62], [2.58, 11.2, 36.64], [4.94, 2.13, 36.19], [0.3, 2.07, 36.3], [5.05, 5.85, 36.09], [0.26, 5.83, 36.08], [7.49, 11.14, 35.67], [2.66, 8.02, 35.6], [1.28, 4.34, 35.31], [3.87, 4.51, 35.45], [4.04, 7.28, 35.25], [1.37, 7.15, 35.26], [7.39, 8.58, 35.08], [2.51, 10.95, 35.03], [2.55, 9.38, 34.69], [6.08, 5.64, 34.49], [8.71, 5.82, 34.55], [2.63, 4.36, 34.44], [7.49, 10.08, 34.4], [3.87, 0.19, 34.52], [1.18, 0.16, 34.48], [7.66, 3.72, 33.35], [7.44, 5.38, 33.64], [2.87, 2.81, 33.92], [6.01, 1.65, 33.6], [8.37, 1.18, 32.48], [8.81, 10.13, 33.5], [6.2, 10.32, 33.46], [7.31, 2.24, 32.94], [2.6, 5.43, 33.21], [5.07, 7.52, 32.72], [0.15, 7.57, 32.71], [4.84, 0.08, 32.98], [0.39, 0.05, 32.73], [7.4, 6.23, 32.31], [2.75, 2.3, 32.36], [1.3, 10.38, 31.6], [3.96, 10.23, 32.13], [4.0, 1.37, 31.93], [1.38, 1.47, 32.27], [2.51, 5.23, 31.55], [2.63, 3.6, 31.47], [2.67, 9.49, 31.42], [3.83, 5.91, 30.91], [1.06, 5.62, 30.99], [2.57, 8.08, 32.09]], "largest_force_eV_per_A": 0.117}, "notes_on_the_results": {"warnings": ["Alone, the slab of FeSe₂ has states deep in its gap, as a face that isn't fully reconstructed does. Its bare levels, the dipole and the work may therefore be far from a real surface's, and so may the line-up where the crystals hardly bond.", "Alone, the slab of BaTiSi₃O₉ has states deep in its gap, as a face that isn't fully reconstructed does. Its bare levels, the dipole and the work may therefore be far from a real surface's, and so may the line-up where the crystals hardly bond.", "The joined cell has next to no gap in r²SCAN, so the offsets depend on how the states there are filled.", "The joined cell has rearranged, moving an atom of O in BaTiSi₃O₉ by 1.7 Å, and another search could end elsewhere.", "Alone, the slab of BaTiSi₃O₉ has rearranged, moving an atom of O by 2.7 Å. Its bare levels are that slab's, and the work is measured against it.", "The comparison with measurements had no search of the whole zone, and took every spin–orbit shift from r²SCAN, so it doesn't test how the edges of FeSe₂ are found here."]}, "run_times": ["structure search with the learned potential PET-MAD and D3 (324 atoms): 997 s on 16 vCPUs (Intel Xeon).", "r²SCAN+rVV10 potentials and edges of a bulk crystal in our DFT code, 2 runs (6 to 28 atoms): 6 to 8 s each on 16 vCPUs (AMD EPYC).", "HSE06 band edges of a bulk crystal in our DFT code (6 atoms): 12 s on 16 vCPUs (AMD EPYC).", "HSE06 band edges of a bulk crystal in our DFT code (28 atoms): 24 s on 60 vCPUs (Intel Xeon).", "r²SCAN+rVV10 relaxation of a slab in our DFT code, 4 runs (156 to 324 atoms): 347 to 3,661 s each on 16 vCPUs (Intel Xeon).", "r²SCAN+rVV10 single point of a slab in our DFT code, 3 runs (156 to 324 atoms): 89 to 1,154 s each on 16 vCPUs (Intel Xeon).", "HSE06 band edges of FeSe₂, at listed points and over the zone, in our DFT code (6 atoms): 11 s on 16 vCPUs (AMD EPYC).", "HSE06 band edges of BaTiSi₃O₉, at listed points and over the zone, in our DFT code (28 atoms): 31 s on 16 vCPUs (AMD EPYC)."]}